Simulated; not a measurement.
{"material": "I4/mmm La₂O₂Te(101) on P6₃mc MgTe(10-10)", "family": "junctions of semiconductors and insulators", "design": {"substrate": "MgTe", "film": "La2O2Te", "fit": 1}, "method": "One abrupt interface between two stoichiometric slabs in vacuum, at 0 K, with the film strained to the substrate. Indices are on the axes of each space group's standard setting. Each crystal was relaxed beforehand in r²SCAN+rVV10 in VASP. The learned potential PET-MAD ranked its faces and endings, and with D3 chose the arrangement, and but for magnetic metals and some other magnets set the film's thinning and inner displacements and each slab's far face, which DFT holds as they are. r²SCAN+rVV10 in our DFT code (PAW, 480 eV, dipole correction) relaxed up to 6 Å on each side of the interface, and the same atoms of each slab alone, for up to three pairs of endings. The values are those of the pair with the highest work of separation less the cost of its two cuts, which is the potential's less what the bare slabs gain in DFT. Band edges are those of the unstrained bulk crystals in HSE06, plus any spin–orbit shift from r²SCAN in VASP, lined up by the atoms' potentials in each slab's middle, and followed to the interface along any field there.", "check_against_measurements": {"summary": "The valence offsets were compared with published measurements on 103 pairs, whatever face was measured, and the conduction offsets on 40, many of them derived from measured gaps. They were 0.91 and 0.93 eV off (root mean square). Half of the valence offsets were within 0.38 eV, but 19 missed by over 1 eV, and the worst by 3.9 eV. Sorted afterwards, those with a face that is said to be made neutral by a partly filled plane, or with a warning of a field, did no better than predicting no change, and those with a gap of over 6 eV were about 1.2 eV off. The work and the dipole are unchecked. About a fifth of the library was added after this comparison: most of its magnets, ordered alloys and semimetals, every crystal of over 24 atoms, and those with Pr, Nd or a noble gas.", "properties": {"valence offset": {"bar": "missed, with a mean error in a change of 0.92 eV, against a bar of 0.35 and 1.76 for predicting no change", "least_change_taken_as_resolved": "0.95 eV"}, "conduction offset": {"bar": "missed, with a mean error in a change of 0.70 eV, against a bar of 0.35 and 1.42 for predicting no change", "least_change_taken_as_resolved": "0.95 eV"}}}, "known_limit": "Our DFT code often warns that a k-mesh, which is shifted off Γ, lacks the crystal's symmetry. For 107 bulk crystals with that warning, the HSE06 gaps were within 0.1 eV of VASP's. Its effect on the slabs is untested.", "warnings": ["Nothing tests how far the two crystals would react in time, or whether this interface could be grown. Other faces, endings or oxygen contents can give very different values."], "caution": "Some of these results are doubtful; see the notes after them.", "substrate": {"formula": "MgTe", "space_group": "P6_3mc", "lattice_lengths_A": [4.554, 4.554, 7.436], "face": "(10-10)", "cells_in_the_ending": 1, "outer_planes_before_relaxing": "MgTe, MgTe at 1.3 Å", "on_the_relaxed_bare_face": "each element's outermost atom lies at a depth of 0.0 Å for Te and 0.9 Å for Mg", "hse06_gap_eV": 3.11, "r2scan_rvv10_gap_without_spin_orbit_coupling_eV": 3.15, "spin_orbit_coupling_included": true, "bare_ionisation_energy_eV": 6.28, "bare_electron_affinity_eV": 3.17}, "film": {"formula": "La2O2Te", "space_group": "I4/mmm", "lattice_lengths_A": [4.113, 4.113, 13.07], "face": "(101)", "cells_in_the_ending": 1, "outer_planes_before_relaxing": "La, O at 0.4 Å, Te at 1.3 Å, O at 2.3 Å", "on_the_relaxed_bare_face": "each element's outermost atom lies at a depth of 0.0 Å for La, 0.1 Å for O and 1.1 Å for Te", "note": "The lattice lengths are the unstrained crystal's, and the bare levels the strained film's.", "hse06_gap_eV": 2.62, "r2scan_rvv10_gap_without_spin_orbit_coupling_eV": 2.46, "spin_orbit_coupling_included": true, "bare_ionisation_energy_eV": 2.87, "bare_electron_affinity_eV": 0.25}, "fit": "5 cells of La₂O₂Te(101) on 4 of MgTe(10-10), with [1-3-1] along [1-210], in 135.5 Å² and 205 atoms; the film is strained by −1.2% and −2.7% in the plane and +1.4% along its normal", "values": {"valence_offset_eV": 0.33, "conduction_offset_eV": -0.17, "work_of_separation_J_per_m2": 0.73, "shortest_distance_across_A": 1.95, "interface_dipole_eV": -3.08, "alignment": "straddling (type I), with the lower conduction edge in La₂O₂Te and the higher valence edge in La₂O₂Te"}, "standard_errors": {}, "definitions": {"valence_offset_eV": "The film's valence edge less the substrate's.", "conduction_offset_eV": "The film's conduction edge less the substrate's.", "work_of_separation_J_per_m2": "The energy to part the interface into two relaxed slabs, with the film still strained.", "shortest_distance_across_A": "The shortest distance between an atom of the substrate and one of the film.", "interface_dipole_eV": "How far joining raises the film's levels against the substrate's, from where a common vacuum level puts them."}, "search": ["the learned potential PET-MAD, with D3's dispersion, relaxed 32 placings, and has a work of separation of 0.67 J/m² for this one", "MgTe ends, before relaxing and in one cell of its face, in MgTe, MgTe at 1.3 Å", "La₂O₂Te ends, before relaxing and in one cell of its face, in La, O at 0.4 Å, Te at 1.3 Å, O at 2.3 Å"], "other_endings": [], "bonding": "shortest distance across 1.95 Å (O–Mg, the film's atom first); contacts within 1.17 times their covalent radii and 0.7 Å of both atoms' shortest: O–Mg 1.5 per nm² at 1.95 Å, Te–Mg 0.7 per nm² at 2.99 Å, La–Te 5.2 per nm² at 3.18–3.66 Å, La–Mg 0.7 per nm² at 3.98 Å", "structure": {"cell_A": [[-9.109, 0.0, 0.0], [-4.554, -14.872, 0.0], [0.0, 0.0, 51.2]], "symbols": "Mg Te Mg Te Mg Te Mg Te Mg Te Mg Te Mg Te Mg Te Mg Te Mg Te Mg Te Mg Te Mg Te Mg Te Mg Te Mg Te Mg Te Mg Te Mg Te Mg Te Mg Te Mg Te Mg Te Mg Te Mg Te Mg Te Mg Te Mg Te Mg Te Mg Te Mg Te Mg Te Mg Te Mg Te Mg Te Mg Te Mg Te Mg Te Mg Te Mg Te La O Te O La La O Te O La La O Te O La La O Te O La La O Te O La La O Te O La La O Te O La La O Te O La La O Te O La La O Te O La La O Te O La La O Te O La La O Te O La La O Te O La La O Te O La La O Te O La La O Te O La La O Te O La La O Te O La La O Te O La La O Te O La La O Te O La La O Te O La La O Te O La La O Te O La", "substrate_atoms": 80, "positions_from_the_learned_potential_A": [[-4.55, -7.93, 7.63], [-4.56, -3.01, 6.77], [-6.83, -3.69, 8.19], [-6.83, -6.56, 8.32], [-6.83, -7.45, 10.98], [-6.83, -2.8, 10.89], [-9.11, -3.7, 12.24], [-9.11, -6.49, 12.24], [-4.55, -7.42, 14.87], [-4.55, -2.77, 14.87], [-6.83, -3.7, 16.18], [-6.83, -6.49, 16.18], [-6.83, -7.42, 18.81], [-6.83, -2.77, 18.81], [-9.04, -3.63, 20.17], [-9.1, -6.41, 19.97], [-4.92, -7.38, 22.73], [-4.75, -2.75, 22.78], [-7.55, -3.72, 25.43], [-7.11, -6.21, 23.98], [-9.11, -7.93, 7.63], [-9.11, -3.01, 6.77], [-2.28, -3.69, 8.19], [-2.27, -6.56, 8.32], [-11.39, -7.45, 10.98], [-2.28, -2.8, 10.89], [-4.55, -3.7, 12.24], [-4.55, -6.49, 12.24], [-9.11, -7.42, 14.87], [-9.11, -2.77, 14.87], [-2.28, -3.7, 16.18], [-2.28, -6.49, 16.18], [-2.28, -7.42, 18.81], [-2.28, -2.77, 18.81], [-4.6, -3.72, 20.13], [-4.6, -6.5, 20.08], [-9.11, -7.41, 22.53], [-8.85, -2.64, 22.84], [-2.23, -3.71, 22.9], [-2.42, -6.4, 23.37], [-9.11, -0.5, 7.63], [-4.56, -10.45, 6.77], [-6.83, -11.12, 8.19], [-6.83, -13.99, 8.32], [-2.28, -0.02, 10.98], [-6.83, -10.24, 10.89], [-9.11, -11.13, 12.24], [-9.11, -13.93, 12.24], [-4.55, -14.85, 14.87], [-4.55, -10.21, 14.87], [-6.83, -11.13, 16.18], [-6.83, -13.93, 16.18], [-6.83, -14.85, 18.81], [-6.83, -10.21, 18.81], [-9.09, -11.05, 20.23], [-9.09, -13.83, 19.97], [-4.69, -14.73, 22.56], [-4.77, -10.15, 23.03], [-8.53, -12.31, 25.35], [-6.91, -14.25, 24.14], [-4.55, -0.5, 7.63], [-9.11, -10.45, 6.77], [-11.39, -11.12, 8.19], [-11.38, -13.99, 8.32], [-6.83, -0.02, 10.98], [-11.39, -10.24, 10.89], [-4.55, -11.13, 12.24], [-4.55, -13.93, 12.24], [-9.11, -14.85, 14.87], [-9.11, -10.21, 14.87], [-11.39, -11.13, 16.18], [-11.39, -13.93, 16.18], [-11.39, -14.85, 18.81], [-11.39, -10.21, 18.81], [-4.57, -11.01, 20.3], [-4.58, -13.81, 19.98], [-9.04, -14.86, 22.5], [-8.87, -10.19, 22.98], [-11.36, -10.8, 23.94], [-11.38, -13.55, 23.33], [-8.01, -14.46, 44.43], [-1.35, -0.39, 44.3], [-4.82, -11.61, 43.35], [-7.51, -14.0, 42.31], [-5.26, -14.68, 42.04], [-11.5, -12.18, 40.65], [-1.97, -0.96, 40.34], [-5.62, -12.33, 39.36], [-11.09, -11.79, 38.37], [-1.59, -0.62, 38.01], [-12.37, -12.95, 36.73], [-3.78, -10.69, 36.37], [-6.52, -13.13, 35.38], [-11.99, -12.6, 34.4], [-3.4, -10.34, 34.03], [-13.27, -13.75, 32.75], [-4.68, -11.49, 32.4], [-7.42, -13.94, 31.4], [-12.88, -13.37, 30.39], [-4.29, -11.09, 30.09], [-5.05, -14.53, 28.76], [-5.55, -12.24, 28.41], [-8.44, -14.65, 27.59], [-4.44, -14.02, 26.59], [-5.11, -11.93, 26.11], [-9.83, -2.56, 44.43], [-7.72, -3.36, 44.3], [-11.19, -14.58, 43.35], [-9.33, -2.1, 42.31], [-7.09, -2.79, 42.04], [-4.22, -0.28, 40.65], [-8.35, -3.94, 40.34], [-7.44, -0.43, 39.36], [-8.36, -14.77, 38.37], [-7.96, -3.59, 38.01], [-5.08, -1.05, 36.73], [-10.16, -13.66, 36.37], [-8.34, -1.23, 35.38], [-4.7, -0.7, 34.4], [-9.78, -13.32, 34.03], [-5.98, -1.85, 32.75], [-11.06, -14.47, 32.4], [-9.24, -2.04, 31.4], [-5.59, -1.5, 30.47], [-10.65, -14.1, 30.11], [-6.83, -2.67, 28.85], [-7.36, -0.42, 28.49], [-9.88, -2.7, 27.11], [-6.38, -2.41, 26.29], [-7.02, -0.11, 26.21], [-7.1, -5.54, 44.43], [-4.99, -6.34, 44.3], [-3.9, -2.68, 43.35], [-6.59, -5.07, 42.31], [-4.35, -5.76, 42.04], [-1.48, -3.25, 40.65], [-5.62, -6.91, 40.34], [-4.71, -3.41, 39.36], [-1.07, -2.87, 38.37], [-5.23, -6.56, 38.01], [-2.35, -4.02, 36.73], [-2.87, -1.76, 36.37], [-5.61, -4.21, 35.38], [-1.97, -3.67, 34.4], [-2.49, -1.42, 34.03], [-3.25, -4.83, 32.75], [-3.77, -2.57, 32.4], [-6.51, -5.01, 31.4], [-2.86, -4.45, 30.41], [-3.35, -2.18, 30.13], [-4.12, -5.6, 28.7], [-4.61, -3.27, 28.45], [-7.38, -5.71, 27.68], [-3.47, -4.95, 26.56], [-4.04, -2.84, 26.24], [-4.37, -8.51, 44.43], [-11.37, -9.31, 44.3], [-10.28, -5.66, 43.35], [-3.86, -8.05, 42.31], [-10.73, -8.74, 42.04], [-7.86, -6.23, 40.65], [-11.99, -9.89, 40.34], [-1.97, -6.38, 39.36], [-7.45, -5.84, 38.37], [-11.6, -9.54, 38.01], [-8.72, -7.0, 36.73], [-9.24, -4.74, 36.37], [-2.88, -7.18, 35.38], [-8.35, -6.65, 34.4], [-8.86, -4.39, 34.03], [-9.63, -7.8, 32.75], [-10.15, -5.54, 32.4], [-3.78, -7.99, 31.4], [-9.23, -7.46, 30.43], [-9.74, -5.19, 30.11], [-10.45, -8.6, 28.69], [-11.01, -6.35, 28.48], [-4.6, -8.82, 27.47], [-9.79, -8.03, 26.51], [-10.46, -5.88, 26.29], [-10.75, -11.48, 44.43], [-8.63, -12.28, 44.3], [-7.55, -8.63, 43.35], [-10.24, -11.02, 42.31], [-8.0, -11.71, 42.04], [-5.13, -9.2, 40.65], [-9.26, -12.86, 40.34], [-8.35, -9.35, 39.36], [-4.71, -8.82, 38.37], [-8.87, -12.51, 38.01], [-5.99, -9.97, 36.73], [-6.51, -7.71, 36.37], [-9.25, -10.16, 35.38], [-5.62, -9.62, 34.4], [-6.13, -7.37, 34.03], [-6.89, -10.78, 32.75], [-7.41, -8.52, 32.4], [-10.15, -10.96, 31.4], [-6.5, -10.43, 30.44], [-6.98, -8.13, 30.1], [-7.74, -11.54, 28.77], [-8.2, -9.3, 28.42], [-10.89, -11.57, 26.82], [-7.31, -11.17, 26.36], [-7.71, -8.78, 26.17]], "relaxed_positions_A": [[-4.55, -7.93, 7.63], [-4.56, -3.01, 6.77], [-6.83, -3.69, 8.19], [-6.83, -6.56, 8.32], [-6.83, -7.45, 10.98], [-6.83, -2.8, 10.89], [-9.11, -3.7, 12.24], [-9.11, -6.49, 12.24], [-4.55, -7.42, 14.87], [-4.55, -2.77, 14.87], [-6.83, -3.7, 16.18], [-6.83, -6.49, 16.18], [-6.83, -7.42, 18.81], [-6.83, -2.77, 18.81], [-9.03, -3.63, 20.18], [-9.1, -6.41, 19.97], [-4.89, -7.37, 22.73], [-4.77, -2.75, 22.79], [-7.53, -3.72, 25.42], [-7.09, -6.24, 24.0], [-9.11, -7.93, 7.63], [-9.11, -3.01, 6.77], [-2.28, -3.69, 8.19], [-2.27, -6.56, 8.32], [-11.39, -7.45, 10.98], [-2.28, -2.8, 10.89], [-4.55, -3.7, 12.24], [-4.55, -6.49, 12.24], [-9.11, -7.42, 14.87], [-9.11, -2.77, 14.87], [-2.28, -3.7, 16.18], [-2.28, -6.49, 16.18], [-2.28, -7.42, 18.81], [-2.28, -2.77, 18.81], [-4.61, -3.71, 20.14], [-4.6, -6.5, 20.07], [-9.1, -7.4, 22.54], [-8.85, -2.63, 22.85], [-2.23, -3.69, 22.8], [-2.41, -6.35, 23.34], [-9.11, -0.5, 7.63], [-4.56, -10.45, 6.77], [-6.83, -11.12, 8.19], [-6.83, -13.99, 8.32], [-2.28, -0.02, 10.98], [-6.83, -10.24, 10.89], [-9.11, -11.13, 12.24], [-9.11, -13.93, 12.24], [-4.55, -14.85, 14.87], [-4.55, -10.21, 14.87], [-6.83, -11.13, 16.18], [-6.83, -13.93, 16.18], [-6.83, -14.85, 18.81], [-6.83, -10.21, 18.81], [-9.1, -11.04, 20.24], [-9.09, -13.83, 19.96], [-4.67, -14.72, 22.56], [-4.74, -10.15, 23.04], [-8.53, -12.3, 25.31], [-6.9, -14.22, 24.1], [-4.55, -0.5, 7.63], [-9.11, -10.45, 6.77], [-11.39, -11.12, 8.19], [-11.38, -13.99, 8.32], [-6.83, -0.02, 10.98], [-11.39, -10.24, 10.89], [-4.55, -11.13, 12.24], [-4.55, -13.93, 12.24], [-9.11, -14.85, 14.87], [-9.11, -10.21, 14.87], [-11.39, -11.13, 16.18], [-11.39, -13.93, 16.18], [-11.39, -14.85, 18.81], [-11.39, -10.21, 18.81], [-4.56, -11.01, 20.31], [-4.58, -13.81, 19.97], [-9.04, -14.85, 22.5], [-8.85, -10.17, 22.98], [-11.33, -10.76, 23.99], [-11.37, -13.53, 23.35], [-8.0, -14.46, 44.5], [-1.34, -0.39, 44.36], [-4.81, -11.61, 43.41], [-7.5, -14.0, 42.37], [-5.25, -14.69, 42.1], [-11.49, -12.18, 40.71], [-1.96, -0.97, 40.4], [-5.61, -12.33, 39.42], [-11.08, -11.8, 38.43], [-1.58, -0.62, 38.07], [-12.36, -12.95, 36.79], [-3.77, -10.69, 36.43], [-6.51, -13.14, 35.44], [-11.98, -12.6, 34.46], [-3.39, -10.35, 34.09], [-13.26, -13.75, 32.81], [-4.67, -11.5, 32.46], [-7.41, -13.94, 31.46], [-12.87, -13.38, 30.44], [-4.29, -11.1, 30.13], [-5.04, -14.54, 28.78], [-5.54, -12.25, 28.43], [-8.42, -14.66, 27.63], [-4.43, -14.04, 26.6], [-5.11, -11.96, 26.11], [-9.82, -2.56, 44.5], [-7.71, -3.37, 44.36], [-11.18, -14.58, 43.41], [-9.32, -2.1, 42.37], [-7.08, -2.79, 42.1], [-4.21, -0.28, 40.71], [-8.34, -3.94, 40.4], [-7.43, -0.43, 39.42], [-8.35, -14.77, 38.43], [-7.95, -3.59, 38.07], [-5.07, -1.05, 36.79], [-10.15, -13.67, 36.43], [-8.33, -1.24, 35.44], [-4.69, -0.7, 34.46], [-9.77, -13.32, 34.09], [-5.97, -1.86, 32.81], [-11.05, -14.47, 32.46], [-9.23, -2.04, 31.46], [-5.59, -1.51, 30.51], [-10.65, -14.12, 30.16], [-6.83, -2.69, 28.86], [-7.35, -0.43, 28.51], [-9.91, -2.74, 27.22], [-6.38, -2.41, 26.29], [-7.0, -0.1, 26.25], [-7.09, -5.54, 44.5], [-4.98, -6.34, 44.36], [-3.89, -2.69, 43.41], [-6.58, -5.08, 42.37], [-4.34, -5.76, 42.1], [-1.47, -3.26, 40.71], [-5.61, -6.92, 40.4], [-4.7, -3.41, 39.42], [-1.06, -2.87, 38.43], [-5.22, -6.57, 38.07], [-2.34, -4.03, 36.79], [-2.86, -1.77, 36.43], [-5.6, -4.21, 35.44], [-1.96, -3.68, 34.46], [-2.48, -1.42, 34.09], [-3.24, -4.83, 32.81], [-3.76, -2.57, 32.46], [-6.5, -5.02, 31.46], [-2.86, -4.46, 30.45], [-3.35, -2.19, 30.16], [-4.11, -5.61, 28.73], [-4.61, -3.28, 28.47], [-7.38, -5.73, 27.71], [-3.48, -4.97, 26.58], [-4.04, -2.87, 26.24], [-4.36, -8.51, 44.5], [-11.36, -9.31, 44.36], [-10.27, -5.66, 43.41], [-3.85, -8.05, 42.37], [-10.72, -8.74, 42.1], [-7.85, -6.23, 40.71], [-11.98, -9.89, 40.4], [-1.96, -6.38, 39.42], [-7.44, -5.85, 38.43], [-11.59, -9.54, 38.07], [-8.71, -7.0, 36.79], [-9.23, -4.74, 36.43], [-2.87, -7.19, 35.44], [-8.34, -6.65, 34.46], [-8.85, -4.4, 34.09], [-9.62, -7.8, 32.81], [-10.14, -5.55, 32.46], [-3.77, -7.99, 31.46], [-9.24, -7.48, 30.47], [-9.74, -5.2, 30.16], [-10.46, -8.61, 28.71], [-11.01, -6.35, 28.5], [-4.61, -8.83, 27.54], [-9.8, -8.05, 26.52], [-10.47, -5.89, 26.3], [-10.74, -11.49, 44.5], [-8.62, -12.29, 44.36], [-7.54, -8.64, 43.41], [-10.23, -11.03, 42.37], [-7.99, -11.71, 42.1], [-5.12, -9.2, 40.71], [-9.25, -12.87, 40.4], [-8.34, -9.36, 39.42], [-4.7, -8.82, 38.43], [-8.86, -12.52, 38.07], [-5.98, -9.98, 36.79], [-6.5, -7.72, 36.43], [-9.24, -10.16, 35.44], [-5.61, -9.63, 34.46], [-6.12, -7.37, 34.09], [-6.88, -10.78, 32.81], [-7.4, -8.52, 32.46], [-10.14, -10.97, 31.46], [-6.5, -10.45, 30.48], [-6.99, -8.15, 30.14], [-7.73, -11.55, 28.78], [-8.21, -9.32, 28.45], [-10.88, -11.56, 26.83], [-7.32, -11.19, 26.35], [-7.73, -8.81, 26.18]], "largest_force_eV_per_A": 0.069}, "notes_on_the_results": {"warnings": ["The joined cell has rearranged, moving an atom of Mg in MgTe by 2.4 Å, and another search could end elsewhere."]}, "run_times": ["structure search with the learned potential PET-MAD and D3 (205 atoms): 653 s on 16 vCPUs (AMD EPYC).", "r²SCAN+rVV10 potentials and edges of a bulk crystal in our DFT code, 2 runs (4 to 5 atoms): 6 to 13 s each on 16 vCPUs (AMD EPYC).", "HSE06 band edges of a bulk crystal in our DFT code, 2 runs (4 to 5 atoms): 11 to 17 s each on 16 vCPUs (AMD EPYC, Intel Xeon).", "r²SCAN+rVV10 relaxation of a slab in our DFT code, 3 runs (80 to 205 atoms): 54 to 965 s each on 16 vCPUs (AMD EPYC).", "r²SCAN+rVV10 single point of a slab in our DFT code, 3 runs (80 to 205 atoms): 70 to 476 s each on 16 vCPUs (AMD EPYC)."]}